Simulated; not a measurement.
{"formula": "AcBS3", "space_group": "Pna2_1", "property": "band gap", "method": {"name": "HSE06, without phonons or spin–orbit coupling, but for the values that name the coupling", "program": "dft", "known_error": "In our tests on 150 semiconductors to which it gave 1 to 4 eV, HSE06 missed the measured gap by 0.3 eV on average, and was up to about 1 eV too narrow in ionic ones."}, "notes": ["HSE06's band edges were sought on its k-mesh, at points where the ground state's bands lie at or near their edges, and where its own levels pointed to a narrower gap. So a place that symmetry doesn't fix is usually taken from those bands, and is only rough.", "The change that spin–orbit coupling makes to the gap is from HSE06 made self-consistent with it.", "Coordinates of k are in the reciprocal axes of the conventional cell."], "structure": {"cell": {"a": 7.966, "b": 6.203, "c": 9.286}, "sites": [["Ac", "4a", 0.1115, 0.0692, 0], ["B", "4a", 0.149, 0.5878, 0.1726], ["S", "4a", 0.0103, 0.5812, 0.0186], ["S", "4a", 0.1718, 0.8249, 0.2876], ["S", "4a", 0.2064, 0.864, 0.7056]], "relaxed_in": "r²SCAN", "starting_structure": "a guess, made by putting other elements into another crystal's structure, and relaxing or resizing it with learned potentials"}, "values": {"band_gap_eV": 3.74, "gap_type": "indirect", "valence_top_at": "zone-boundary point k = (0, 0.5, 0.5)", "conduction_bottom_at": "near k = (0.33, 0.2, 0)", "least_direct_gap_eV": 3.78, "least_direct_gap_at": "zone-boundary point k = (0, 0.5, 0.5)", "band_gap_with_spin_orbit_eV": 3.72, "least_direct_gap_with_spin_orbit_eV": 3.76}, "ground_state": {"method": "r²SCAN", "program": "dft", "energy_above_hull_meV_per_atom": 0, "band_gap_eV": 3.14, "band_gap_with_spin_orbit_eV": 3.12, "magnetic_order": "none"}, "run_times": {"this_property": ["HSE06 single point with band energies, 2 runs (20 atoms, 12 k-points): 28 s (bands at 10 k-points) and 34 s (bands at 2 k-points) on 32 vCPUs (Intel Xeon).", "HSE06+SOC single point with band energies (20 atoms, 12 k-points, bands at 2 k-points): 20 min on 32 vCPUs (Intel Xeon).", "Together these used 11 vCPU-hours."]}}